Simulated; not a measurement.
{"series": "Adsorption of the methylchlorosilanes on amorphous HfO₂ with 6.7 F per nm²", "what_changes": "the number of Cl", "about": "These values are gathered from the members' own records, and the series may have further members that aren't given here. A pair of members is compared in the methods that have both. The methods disagree on it if two put it in opposite orders, each by more than any stated margin, and it's otherwise too close to tell if one is within that margin. Signs are counted likewise. A percentage is null where the mean size is within the margin. Agreement between methods doesn't show that they're right.", "quantities": [{"quantity": "adsorption energy, in eV", "methods_and_checks": ["Plane-wave PAW DFT, with one adsorbate in a periodic slab's cell. A learned potential proposed the poses, r²SCAN+rVV10 relaxed the best, and the other functionals took its lowest structure, which they relaxed again on metals and left as it was elsewhere, so another form may be lower in them. Each value is for the lowest structure found in which the adsorbate stays whole, counted from the clean slab and the free adsorbate, and is negative for binding. A member that reacted in every start, or in effect in its lowest structure, is missing. Reactions weren't searched for and no barrier was calculated, so a member with no remark on a lower product may be only metastable too. Members can also differ in their cell, as each one's coverage shows, and unlike surfaces in their slab's thickness and in how fully they're ended."], "members": [{"member": "SiMe4", "note": "0.8 per nm²; C partly bonded to the surface's Hf at 2.94 Å, reaching below the outermost atoms; counted from a metastable form of the clean slab; its class is unchecked against measurements", "r²SCAN+rVV10": -0.67, "rev-vdW-DF2": -0.53, "RPBE-D3": -0.65, "HSE06-D3": -0.83, "ωB97M-V": -0.72}, {"member": "SiMe3Cl", "note": "0.8 per nm²; Cl bonded to the surface's Hf at 2.87 Å, reaching below the outermost atoms; counted from a metastable form of the clean slab; its class is unchecked against measurements", "r²SCAN+rVV10": -0.97, "rev-vdW-DF2": -0.81, "RPBE-D3": -0.87, "HSE06-D3": -1.12, "ωB97M-V": -1.03}, {"member": "SiCl4", "note": "0.8 per nm²; Cl bonded to the surface's Hf at 3.03 Å, reaching below the outermost atoms; counted from a metastable form of the clean slab; the search also met a lower product of a reaction, at -1.38 eV in r²SCAN+rVV10; its class is unchecked against measurements", "r²SCAN+rVV10": -0.76, "rev-vdW-DF2": -0.6, "RPBE-D3": -0.64, "HSE06-D3": -0.94, "ωB97M-V": -0.83}], "agreement": {"margin": 0.05, "all methods": {"on_each_member's_sign": {"agree": 3, "disagree": 0}, "on_each_pair's_order": {"agree": 2, "disagree": 0, "too_close_to_tell": 1}}, "rev-vdW-DF2 against r²SCAN+rVV10": {"on_each_member's_sign": {"agree": 3, "disagree": 0}, "on_each_pair's_order": {"agree": 3, "disagree": 0}, "mean_difference": 0.153, "mean_absolute_difference_as_percent_of_the_mean_size": 19.2, "mean_absolute_difference_in_changes_between_members_as_percent_of_their_mean_size": 6.7}, "RPBE-D3 against r²SCAN+rVV10": {"on_each_member's_sign": {"agree": 3, "disagree": 0}, "on_each_pair's_order": {"agree": 2, "disagree": 0, "too_close_to_tell": 1}, "mean_difference": 0.08, "mean_absolute_difference_as_percent_of_the_mean_size": 10.0, "mean_absolute_difference_in_changes_between_members_as_percent_of_their_mean_size": 33.3}, "HSE06-D3 against r²SCAN+rVV10": {"on_each_member's_sign": {"agree": 3, "disagree": 0}, "on_each_pair's_order": {"agree": 3, "disagree": 0}, "mean_difference": -0.163, "mean_absolute_difference_as_percent_of_the_mean_size": 20.4, "mean_absolute_difference_in_changes_between_members_as_percent_of_their_mean_size": 10.0}, "ωB97M-V against r²SCAN+rVV10": {"on_each_member's_sign": {"agree": 3, "disagree": 0}, "on_each_pair's_order": {"agree": 3, "disagree": 0}, "mean_difference": -0.06, "mean_absolute_difference_as_percent_of_the_mean_size": 7.5, "mean_absolute_difference_in_changes_between_members_as_percent_of_their_mean_size": 6.7}}}]}